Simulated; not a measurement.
{"formula": "FrRb3S2", "space_group": "P-4m2", "property": "band gap", "method": {"name": "HSE06, without phonons or spin–orbit coupling, but for the values that name the coupling", "program": "dft", "known_error": "In our tests on 150 semiconductors to which it gave 1 to 4 eV, HSE06 missed the measured gap by 0.3 eV on average, and was up to about 1 eV too narrow in ionic ones."}, "notes": ["The change that spin–orbit coupling makes to the gap is from HSE06 made self-consistent with it.", "The remaining notes are on the crystal's structure and ground state.", "Nearly all the compounds of Fr from which the hull is built are copies of like elements' compounds, so a missing competing phase is likelier than usual."], "structure": {"cell": {"a": 5.556, "c": 7.854}, "sites": [["Fr", "1a", 0, 0, 0], ["Rb", "1b", 0.5, 0.5, 0], ["Rb", "1c", 0.5, 0.5, 0.5], ["Rb", "1d", 0, 0, 0.5], ["S", "2g", 0, 0.5, 0.2617]], "relaxed_in": "r²SCAN+rVV10", "starting_structure": "a guess, made by putting other elements into another crystal's structure, with its cell estimated from like compounds, by learned potentials and a fit to DFT's volumes"}, "values": {"band_gap_eV": 2.57, "gap_type": "indirect", "valence_top_at": "M", "conduction_bottom_at": "Γ", "least_direct_gap_eV": 2.73, "least_direct_gap_at": "Γ", "band_gap_with_spin_orbit_eV": 2.53, "least_direct_gap_with_spin_orbit_eV": 2.69}, "ground_state": {"method": "r²SCAN+rVV10", "program": "dft", "energy_above_hull_meV_per_atom": 20, "band_gap_eV": 1.9, "band_gap_with_spin_orbit_eV": 1.87, "magnetic_order": "none"}, "run_times": {"this_property": ["HSE06 single point (6 atoms, 32 k-points): 5 s on 16 vCPUs (AMD EPYC).", "HSE06 single point with band energies (6 atoms, 3×3×3 k-mesh, bands at 1 k-point): 6 s on 16 vCPUs (Intel Xeon).", "HSE06+SOC single point with band energies (6 atoms, 3×3×3 k-mesh, bands at 1 k-point): 86 s on 32 vCPUs (AMD EPYC).", "Together these used 49 vCPU-minutes."]}}